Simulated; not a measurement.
{"series": "Thermal ALD on ScSi(010) with SiH2I2", "what_changes": "the metal's precursor", "about": "These values are gathered from the members' own records, and the series may have further members that aren't given here. A pair of members is compared in the methods that have both. The methods disagree on it if two put it in opposite orders, each by more than any stated margin, and it's otherwise too close to tell if one is within that margin. Signs are counted likewise. A percentage is null where the mean size is within the margin. Agreement between methods doesn't show that they're right.", "quantities": [{"quantity": "the lowest temperature at which the film grows, limited or not, in K", "methods_and_checks": ["Our own mean-field simulations of thermal ALD on one face of the film, every 25 °C from 50 to 650 °C, with rate constants from plane-wave DFT: rev-vdW-DF2's structures and vibrations, and each functional's single points. Doses are 10 Pa of the precursor for 2 s and 100 Pa of each co-reactant for 10 s. optB88-vdW is close kin to rev-vdW-DF2, and RPBE has no dispersion, which can give a molecule a false barrier to landing. The model has only the film's own surface and buries free carbon only where a quantity says so, so it can miss the decomposition that ends a real window. It assumes that by-products never return, so that an uphill cycle can run, that a dose of Si or B limits itself, and that just one layer of a compound film can react in a cycle, and mixes freely. It also assumes that H and a co-reactant's own species don't crowd the precursor's, though in DFT's layers they do. Many windows rest on that, so a note gives rev-vdW-DF2's value with shared crowding where it differs. Each cycle has its own list of steps, whose choice can change a carbon-bearing precursor's growth hundreds of times, and decide whether there is any. A full layer can jam, since a step's products need their whole size in it, which can give a false lack of growth. Growth can be very sensitive to those sizes: making one residue 7% smaller cut one cycle's a hundredfold, and giving fragments that differ only in H their own sizes, in place of one, moved some onsets by over 200 K, in several functionals alike. Growth counts as the film's where it's near its composition, the precursor doesn't go on depositing with its residues, and no one foreign solid stays favoured, with over one atom a nm² of its foreign elements on the face, through all the doses (in unlimited growth, the precursor's) of the last cycle, or of most of the last ones where they swing. One usually is after some dose, so a real film may be impure. Growth doesn't count as self-limited where a longer dose of the precursor, or of a co-reactant with Al or Zn, was found to raise the deposit steeply, to several layers. All four functionals put every checked deposition from a halide, a carbonyl or RuO4 too far uphill, by about half of its enthalpy's mean size, so a lack of growth, or etching, may be false even where they agree. This model missed our pass mark against published processes (70% of each outcome right, and temperatures within 50 K, better than guessing their median and 75% in order). So did an earlier version, whose cases guided its changes. It ran at its own doses, on flat faces, and is fitted to no case, but wasn't built blind to any. Growth counted, self-limited or not, at any temperature that the paper tried, unless one foreign solid stayed favoured. The figures are rev-vdW-DF2's. Its new cases are too few for a pass. Of 6 processes that grew the metal, it grew it in 3, but all of those are just old cases with one more dose. In 6 that grew an oxide or a nitride, it grew no metal, but nothing else either. For 7 precursors, its temperatures of decomposition were a mean 219 K from the published ones (42% of the absolute temperature; +162 K with its sign), or 120 K (23%; +40 K) if their carbon can become graphite, against 85 K for guessing their median. Many of the published ones are only upper bounds, and one is disputed. On the old cases, which are no test of the changes, it grew the metal in 19 of the 24 that did (RPBE in 4, and rev-vdW-DF2 in 2 if every adsorbate crowds every other), and wrongly in 3 of the 11 that didn't. It was off by 78 K (16%; +58 K) in 18 lowest reported temperatures of growth, against 47 K for guessing, and by 267 K (50%; +255 K) in 8 of decomposition, or 126 K (24%; +37 K) with graphite, against 86 K. Temperatures outside 50 to 650 °C count as those ends, and without graphite 9 of the 15 precursors didn't decompose below 650 °C. Most of the processes that grew the metal burn the ligands of Ru, Rh or Ir, and none confirms the model's growth from a chloride, or of a silicide or an aluminide. The model also missed our pass mark on published processes for Co, Cu, Ni, Pt, W and four nitrides, with no silicide or aluminide among them. They were listed beforehand, but the model was then changed after runs on closely related cycles, and a few weren't calculated. In rev-vdW-DF2 it grew the metal in 13 of 15 that did (7 if every adsorbate crowds every other, and 4 in RPBE), though two of those were only a Cu precursor's own decomposition. The count stayed at 13 until more of nitrogen's steps were added, which made it 14, but that came after these results had been seen, so the gain is no test. It grew the metal in just 2 of 12 more that had been set aside as poorer tests. It grew a conducting nitride in 2 of 10 that did, and only from 450 °C. Of 28 that gave an oxide, another nitride or nothing, it wrongly grew the conductor in 11 (4 with that crowding), and nothing in 14. With O₂ or O₃ as the only co-reactant, all 12 processes of Co, Cu, Ni and W really gave oxides, but it gave the metal in 7. It was off by a mean 122 K (23% of the absolute temperature; +89 K with its sign) in 11 lowest reported temperatures of growth, most of all on the nitrides, against 79 K for guessing their median. In 11 temperatures of decomposition, many only bounds and none on Cu or Ni, it was off by 264 K (51%; +264 K), or 135 K (26%; +84 K) with graphite, against 66 K. Those figures count as 650 °C the 2 that didn't grow below that, and the 7 that didn't decompose (1 with graphite)."], "members": [{"member": "Sc(Me-amd)3", "note": "None up to 923 K in rev-vdW-DF2, r²SCAN+rVV10, optB88-vdW and RPBE. How much of it would form wasn't calculated. The precursor's carbon has no sink in the model's main runs, so any that stays shuts the face, and limits the growth by assumption. A lack of deposition by the precursor alone, or a window's upper end, is therefore no sign that it's stable. In the other limit, if its carbon can also become graphite with no barrier, which may be too easy, the precursor alone first goes on depositing at 475 °C in rev-vdW-DF2. Only bare C atoms and chains become graphite, so any other fragments can jam the face, and delay that by over 100 K. "}, {"member": "Sc(Me-amd)Cp2", "note": "None up to 923 K in rev-vdW-DF2, r²SCAN+rVV10, optB88-vdW and RPBE. How much of it would form wasn't calculated. As the precursor lands, a ligand already lets go of much of its hold on the metal, so its binding includes that, and its first barriers aren't those of the whole molecule. Whether a search finds such a form is partly chance, and can make similar precursors' binding differ by over 2 eV. The precursor's carbon has no sink in the model's main runs, so any that stays shuts the face, and limits the growth by assumption. A lack of deposition by the precursor alone, or a window's upper end, is therefore no sign that it's stable. In the other limit, if its carbon can also become graphite with no barrier, which may be too easy, the precursor alone first goes on depositing at 450 °C in rev-vdW-DF2. Only bare C atoms and chains become graphite, so any other fragments can jam the face, and delay that by over 100 K. "}, {"member": "Sc(MeCp)3", "note": "None up to 923 K in rev-vdW-DF2, r²SCAN+rVV10, optB88-vdW and RPBE. The cycles already deposit from 623 K in rev-vdW-DF2 (solid SiC) and 598 K in optB88-vdW (solid SiC), and only the favouring of that solid keeps this from counting. How much of it would form wasn't calculated. Any metal from the precursor by itself grows at this compound face's rates, though it would soon cover the face, so such growth may be false. As the precursor lands, a ligand already lets go of much of its hold on the metal, so its binding includes that, and its first barriers aren't those of the whole molecule. Whether a search finds such a form is partly chance, and can make similar precursors' binding differ by over 2 eV. The precursor's carbon has no sink in the model's main runs, so any that stays shuts the face, and limits the growth by assumption. A lack of deposition by the precursor alone, or a window's upper end, is therefore no sign that it's stable. In the other limit, if its carbon can also become graphite with no barrier, which may be too easy, the precursor alone first goes on depositing at 325 °C in rev-vdW-DF2. Only bare C atoms and chains become graphite, so any other fragments can jam the face, and delay that by over 100 K. "}, {"member": "Sc(N(CH3)2)3", "note": "None up to 923 K in rev-vdW-DF2, r²SCAN+rVV10, optB88-vdW and RPBE. The cycles already deposit from 673 K in rev-vdW-DF2 (solid SiC), 748 K in r²SCAN+rVV10 (solid SiC), 673 K in optB88-vdW (solid SiC) and 648 K in RPBE (solid SiC), and only the favouring of that solid keeps this from counting. How much of it would form wasn't calculated. Any metal from the precursor by itself grows at this compound face's rates, though it would soon cover the face, so such growth may be false. The precursor's carbon has no sink in the model's main runs, so any that stays shuts the face, and limits the growth by assumption. A lack of deposition by the precursor alone, or a window's upper end, is therefore no sign that it's stable. In the other limit, if its carbon can also become graphite with no barrier, which may be too easy, the precursor alone first goes on depositing at 425 °C in rev-vdW-DF2. Only bare C atoms and chains become graphite, so any other fragments can jam the face, and delay that by over 100 K. "}, {"member": "Sc(acac)3", "note": "None up to 923 K in rev-vdW-DF2, r²SCAN+rVV10, optB88-vdW and RPBE. How much of it would form wasn't calculated. As the precursor lands, a ligand already lets go of much of its hold on the metal, so its binding includes that, and its first barriers aren't those of the whole molecule. Whether a search finds such a form is partly chance, and can make similar precursors' binding differ by over 2 eV. The precursor's carbon has no sink in the model's main runs, so any that stays shuts the face, and limits the growth by assumption. A lack of deposition by the precursor alone, or a window's upper end, is therefore no sign that it's stable. In the other limit, if its carbon can also become graphite with no barrier, which may be too easy, the precursor alone still stops up to 650 °C in rev-vdW-DF2. Other residues, or fragments that don't reach bare C, can still shut the face, so that is no sign of stability either. Near or below the simulated amounts of O*, DFT's layers rebuild the face or react, so their saturation is unsure, and a real face may go on reacting."}, {"member": "ScBr3", "note": "With shared crowding, none. In rev-vdW-DF2 ScBr3's dose is over 10,000 times its vapour pressure at 50 to 325 °C, so it would probably just condense there. The model doesn't let it, so any growth there may be false.", "r²SCAN+rVV10": 873.0, "RPBE": 898.0}, {"member": "ScCl3", "note": "None up to 923 K in r²SCAN+rVV10 and RPBE. With shared crowding, none. In rev-vdW-DF2 ScCl3's dose is over 10,000 times its vapour pressure at 50 to 350 °C, so it would probably just condense there. The model doesn't let it, so any growth there may be false.", "rev-vdW-DF2": 823.0}, {"member": "ScCp2Cl", "note": "None up to 923 K in rev-vdW-DF2, r²SCAN+rVV10 and optB88-vdW. How much of it would form wasn't calculated. The precursor's carbon has no sink in the model's main runs, so any that stays shuts the face, and limits the growth by assumption. A lack of deposition by the precursor alone, or a window's upper end, is therefore no sign that it's stable. In the other limit, if its carbon can also become graphite with no barrier, which may be too easy, the precursor alone first goes on depositing at 400 °C in rev-vdW-DF2. Only bare C atoms and chains become graphite, so any other fragments can jam the face, and delay that by over 100 K. "}, {"member": "ScCp3", "note": "None up to 923 K in rev-vdW-DF2, r²SCAN+rVV10 and optB88-vdW. How much of it would form wasn't calculated. As the precursor lands, a ligand already lets go of much of its hold on the metal, so its binding includes that, and its first barriers aren't those of the whole molecule. Whether a search finds such a form is partly chance, and can make similar precursors' binding differ by over 2 eV. The precursor's carbon has no sink in the model's main runs, so any that stays shuts the face, and limits the growth by assumption. A lack of deposition by the precursor alone, or a window's upper end, is therefore no sign that it's stable. In the other limit, if its carbon can also become graphite with no barrier, which may be too easy, the precursor alone first goes on depositing at 425 °C in rev-vdW-DF2. Only bare C atoms and chains become graphite, so any other fragments can jam the face, and delay that by over 100 K. ", "RPBE": 698.0}, {"member": "ScI3", "note": "None up to 923 K in rev-vdW-DF2 and r²SCAN+rVV10. In rev-vdW-DF2 ScI3's dose is over 10,000 times its vapour pressure at 50 to 325 °C, so it would probably just condense there. The model doesn't let it, so any growth there may be false.", "RPBE": 823.0}]}, {"quantity": "the lowest temperature at which the precursor by itself goes on depositing its metal, or a carbide, nitride, oxide or phosphide of it, in K", "methods_and_checks": ["Our own mean-field simulations of thermal ALD on one face of the film, every 25 °C from 50 to 650 °C, with rate constants from plane-wave DFT: rev-vdW-DF2's structures and vibrations, and each functional's single points. Doses are 10 Pa of the precursor for 2 s and 100 Pa of each co-reactant for 10 s. optB88-vdW is close kin to rev-vdW-DF2, and RPBE has no dispersion, which can give a molecule a false barrier to landing. The model has only the film's own surface and buries free carbon only where a quantity says so, so it can miss the decomposition that ends a real window. It assumes that by-products never return, so that an uphill cycle can run, that a dose of Si or B limits itself, and that just one layer of a compound film can react in a cycle, and mixes freely. It also assumes that H and a co-reactant's own species don't crowd the precursor's, though in DFT's layers they do. Many windows rest on that, so a note gives rev-vdW-DF2's value with shared crowding where it differs. Each cycle has its own list of steps, whose choice can change a carbon-bearing precursor's growth hundreds of times, and decide whether there is any. A full layer can jam, since a step's products need their whole size in it, which can give a false lack of growth. Growth can be very sensitive to those sizes: making one residue 7% smaller cut one cycle's a hundredfold, and giving fragments that differ only in H their own sizes, in place of one, moved some onsets by over 200 K, in several functionals alike. Growth counts as the film's where it's near its composition, the precursor doesn't go on depositing with its residues, and no one foreign solid stays favoured, with over one atom a nm² of its foreign elements on the face, through all the doses (in unlimited growth, the precursor's) of the last cycle, or of most of the last ones where they swing. One usually is after some dose, so a real film may be impure. Growth doesn't count as self-limited where a longer dose of the precursor, or of a co-reactant with Al or Zn, was found to raise the deposit steeply, to several layers. All four functionals put every checked deposition from a halide, a carbonyl or RuO4 too far uphill, by about half of its enthalpy's mean size, so a lack of growth, or etching, may be false even where they agree. This model missed our pass mark against published processes (70% of each outcome right, and temperatures within 50 K, better than guessing their median and 75% in order). So did an earlier version, whose cases guided its changes. It ran at its own doses, on flat faces, and is fitted to no case, but wasn't built blind to any. Growth counted, self-limited or not, at any temperature that the paper tried, unless one foreign solid stayed favoured. The figures are rev-vdW-DF2's. Its new cases are too few for a pass. Of 6 processes that grew the metal, it grew it in 3, but all of those are just old cases with one more dose. In 6 that grew an oxide or a nitride, it grew no metal, but nothing else either. For 7 precursors, its temperatures of decomposition were a mean 219 K from the published ones (42% of the absolute temperature; +162 K with its sign), or 120 K (23%; +40 K) if their carbon can become graphite, against 85 K for guessing their median. Many of the published ones are only upper bounds, and one is disputed. On the old cases, which are no test of the changes, it grew the metal in 19 of the 24 that did (RPBE in 4, and rev-vdW-DF2 in 2 if every adsorbate crowds every other), and wrongly in 3 of the 11 that didn't. It was off by 78 K (16%; +58 K) in 18 lowest reported temperatures of growth, against 47 K for guessing, and by 267 K (50%; +255 K) in 8 of decomposition, or 126 K (24%; +37 K) with graphite, against 86 K. Temperatures outside 50 to 650 °C count as those ends, and without graphite 9 of the 15 precursors didn't decompose below 650 °C. Most of the processes that grew the metal burn the ligands of Ru, Rh or Ir, and none confirms the model's growth from a chloride, or of a silicide or an aluminide. The model also missed our pass mark on published processes for Co, Cu, Ni, Pt, W and four nitrides, with no silicide or aluminide among them. They were listed beforehand, but the model was then changed after runs on closely related cycles, and a few weren't calculated. In rev-vdW-DF2 it grew the metal in 13 of 15 that did (7 if every adsorbate crowds every other, and 4 in RPBE), though two of those were only a Cu precursor's own decomposition. The count stayed at 13 until more of nitrogen's steps were added, which made it 14, but that came after these results had been seen, so the gain is no test. It grew the metal in just 2 of 12 more that had been set aside as poorer tests. It grew a conducting nitride in 2 of 10 that did, and only from 450 °C. Of 28 that gave an oxide, another nitride or nothing, it wrongly grew the conductor in 11 (4 with that crowding), and nothing in 14. With O₂ or O₃ as the only co-reactant, all 12 processes of Co, Cu, Ni and W really gave oxides, but it gave the metal in 7. It was off by a mean 122 K (23% of the absolute temperature; +89 K with its sign) in 11 lowest reported temperatures of growth, most of all on the nitrides, against 79 K for guessing their median. In 11 temperatures of decomposition, many only bounds and none on Cu or Ni, it was off by 264 K (51%; +264 K), or 135 K (26%; +84 K) with graphite, against 66 K. Those figures count as 650 °C the 2 that didn't grow below that, and the 7 that didn't decompose (1 with graphite)."], "members": [{"member": "Sc(Me-amd)3", "note": "No temperature can be given in rev-vdW-DF2, r²SCAN+rVV10, optB88-vdW and RPBE. With shared crowding, 748 K. The precursor's carbon has no sink in the model's main runs, so any that stays shuts the face, and limits the growth by assumption. A lack of deposition by the precursor alone, or a window's upper end, is therefore no sign that it's stable. In the other limit, if its carbon can also become graphite with no barrier, which may be too easy, the precursor alone first goes on depositing at 475 °C in rev-vdW-DF2. Only bare C atoms and chains become graphite, so any other fragments can jam the face, and delay that by over 100 K."}, {"member": "Sc(Me-amd)Cp2", "note": "No temperature can be given in rev-vdW-DF2, r²SCAN+rVV10, optB88-vdW and RPBE. As the precursor lands, a ligand already lets go of much of its hold on the metal, so its binding includes that, and its first barriers aren't those of the whole molecule. Whether a search finds such a form is partly chance, and can make similar precursors' binding differ by over 2 eV. The precursor's carbon has no sink in the model's main runs, so any that stays shuts the face, and limits the growth by assumption. A lack of deposition by the precursor alone, or a window's upper end, is therefore no sign that it's stable. In the other limit, if its carbon can also become graphite with no barrier, which may be too easy, the precursor alone first goes on depositing at 450 °C in rev-vdW-DF2. Only bare C atoms and chains become graphite, so any other fragments can jam the face, and delay that by over 100 K."}, {"member": "Sc(MeCp)3", "note": "No temperature can be given in r²SCAN+rVV10 and RPBE. With shared crowding, 623 K. Any metal from the precursor by itself grows at this compound face's rates, though it would soon cover the face, so such growth may be false. As the precursor lands, a ligand already lets go of much of its hold on the metal, so its binding includes that, and its first barriers aren't those of the whole molecule. Whether a search finds such a form is partly chance, and can make similar precursors' binding differ by over 2 eV. The precursor's carbon has no sink in the model's main runs, so any that stays shuts the face, and limits the growth by assumption. A lack of deposition by the precursor alone, or a window's upper end, is therefore no sign that it's stable. In the other limit, if its carbon can also become graphite with no barrier, which may be too easy, the precursor alone first goes on depositing at 325 °C in rev-vdW-DF2. Only bare C atoms and chains become graphite, so any other fragments can jam the face, and delay that by over 100 K.", "rev-vdW-DF2": 923.0, "optB88-vdW": 748.0}, {"member": "Sc(N(CH3)2)3", "note": "With shared crowding, 673 K. Any metal from the precursor by itself grows at this compound face's rates, though it would soon cover the face, so such growth may be false. The precursor's carbon has no sink in the model's main runs, so any that stays shuts the face, and limits the growth by assumption. A lack of deposition by the precursor alone, or a window's upper end, is therefore no sign that it's stable. In the other limit, if its carbon can also become graphite with no barrier, which may be too easy, the precursor alone first goes on depositing at 425 °C in rev-vdW-DF2. Only bare C atoms and chains become graphite, so any other fragments can jam the face, and delay that by over 100 K.", "rev-vdW-DF2": 698.0, "r²SCAN+rVV10": 773.0, "optB88-vdW": 698.0, "RPBE": 698.0}, {"member": "Sc(acac)3", "note": "No temperature can be given in rev-vdW-DF2, r²SCAN+rVV10, optB88-vdW and RPBE. With shared crowding, 898 K. As the precursor lands, a ligand already lets go of much of its hold on the metal, so its binding includes that, and its first barriers aren't those of the whole molecule. Whether a search finds such a form is partly chance, and can make similar precursors' binding differ by over 2 eV. The precursor's carbon has no sink in the model's main runs, so any that stays shuts the face, and limits the growth by assumption. A lack of deposition by the precursor alone, or a window's upper end, is therefore no sign that it's stable. In the other limit, if its carbon can also become graphite with no barrier, which may be too easy, the precursor alone still stops up to 650 °C in rev-vdW-DF2. Other residues, or fragments that don't reach bare C, can still shut the face, so that is no sign of stability either. Near or below the simulated amounts of O*, DFT's layers rebuild the face or react, so their saturation is unsure, and a real face may go on reacting."}, {"member": "ScBr3", "note": "None up to 923 K in rev-vdW-DF2, r²SCAN+rVV10, optB88-vdW and RPBE. In rev-vdW-DF2 ScBr3's dose is over 10,000 times its vapour pressure at 50 to 325 °C, so it would probably just condense there. The model doesn't let it, so any growth there may be false."}, {"member": "ScCl3", "note": "None up to 923 K in rev-vdW-DF2, r²SCAN+rVV10, optB88-vdW and RPBE. In rev-vdW-DF2 ScCl3's dose is over 10,000 times its vapour pressure at 50 to 350 °C, so it would probably just condense there. The model doesn't let it, so any growth there may be false."}, {"member": "ScCp2Cl", "note": "No temperature can be given in rev-vdW-DF2, r²SCAN+rVV10, optB88-vdW and RPBE. The precursor's carbon has no sink in the model's main runs, so any that stays shuts the face, and limits the growth by assumption. A lack of deposition by the precursor alone, or a window's upper end, is therefore no sign that it's stable. In the other limit, if its carbon can also become graphite with no barrier, which may be too easy, the precursor alone first goes on depositing at 400 °C in rev-vdW-DF2. Only bare C atoms and chains become graphite, so any other fragments can jam the face, and delay that by over 100 K."}, {"member": "ScCp3", "note": "No temperature can be given in rev-vdW-DF2, r²SCAN+rVV10, optB88-vdW and RPBE. As the precursor lands, a ligand already lets go of much of its hold on the metal, so its binding includes that, and its first barriers aren't those of the whole molecule. Whether a search finds such a form is partly chance, and can make similar precursors' binding differ by over 2 eV. The precursor's carbon has no sink in the model's main runs, so any that stays shuts the face, and limits the growth by assumption. A lack of deposition by the precursor alone, or a window's upper end, is therefore no sign that it's stable. In the other limit, if its carbon can also become graphite with no barrier, which may be too easy, the precursor alone first goes on depositing at 425 °C in rev-vdW-DF2. Only bare C atoms and chains become graphite, so any other fragments can jam the face, and delay that by over 100 K."}, {"member": "ScI3", "note": "None up to 923 K in rev-vdW-DF2, r²SCAN+rVV10, optB88-vdW and RPBE. In rev-vdW-DF2 ScI3's dose is over 10,000 times its vapour pressure at 50 to 325 °C, so it would probably just condense there. The model doesn't let it, so any growth there may be false."}], "agreement": {"margin": 25.0, "all methods but RPBE": {"on_each_member's_sign": {"agree": 2, "disagree": 0}, "on_each_pair's_order": {"agree": 1, "disagree": 0}}, "all methods": {"on_each_member's_sign": {"agree": 2, "disagree": 0}, "on_each_pair's_order": {"agree": 1, "disagree": 0}}, "optB88-vdW against rev-vdW-DF2": {"on_each_member's_sign": {"agree": 2, "disagree": 0}, "on_each_pair's_order": {"agree": 1, "disagree": 0}, "mean_difference": -87.5, "mean_absolute_difference_as_percent_of_the_mean_size": 10.8, "mean_absolute_difference_in_changes_between_members_as_percent_of_their_mean_size": 77.8}}}, {"quantity": "the lowest temperature at which one dose of the precursor by itself leaves a C atom a nm² in broken ligands, in K", "methods_and_checks": ["Our own mean-field simulations of thermal ALD on one face of the film, every 25 °C from 50 to 650 °C, with rate constants from plane-wave DFT: rev-vdW-DF2's structures and vibrations, and each functional's single points. Doses are 10 Pa of the precursor for 2 s and 100 Pa of each co-reactant for 10 s. optB88-vdW is close kin to rev-vdW-DF2, and RPBE has no dispersion, which can give a molecule a false barrier to landing. The model has only the film's own surface and buries free carbon only where a quantity says so, so it can miss the decomposition that ends a real window. It assumes that by-products never return, so that an uphill cycle can run, that a dose of Si or B limits itself, and that just one layer of a compound film can react in a cycle, and mixes freely. It also assumes that H and a co-reactant's own species don't crowd the precursor's, though in DFT's layers they do. Many windows rest on that, so a note gives rev-vdW-DF2's value with shared crowding where it differs. Each cycle has its own list of steps, whose choice can change a carbon-bearing precursor's growth hundreds of times, and decide whether there is any. A full layer can jam, since a step's products need their whole size in it, which can give a false lack of growth. Growth can be very sensitive to those sizes: making one residue 7% smaller cut one cycle's a hundredfold, and giving fragments that differ only in H their own sizes, in place of one, moved some onsets by over 200 K, in several functionals alike. Growth counts as the film's where it's near its composition, the precursor doesn't go on depositing with its residues, and no one foreign solid stays favoured, with over one atom a nm² of its foreign elements on the face, through all the doses (in unlimited growth, the precursor's) of the last cycle, or of most of the last ones where they swing. One usually is after some dose, so a real film may be impure. Growth doesn't count as self-limited where a longer dose of the precursor, or of a co-reactant with Al or Zn, was found to raise the deposit steeply, to several layers. All four functionals put every checked deposition from a halide, a carbonyl or RuO4 too far uphill, by about half of its enthalpy's mean size, so a lack of growth, or etching, may be false even where they agree. This model missed our pass mark against published processes (70% of each outcome right, and temperatures within 50 K, better than guessing their median and 75% in order). So did an earlier version, whose cases guided its changes. It ran at its own doses, on flat faces, and is fitted to no case, but wasn't built blind to any. Growth counted, self-limited or not, at any temperature that the paper tried, unless one foreign solid stayed favoured. The figures are rev-vdW-DF2's. Its new cases are too few for a pass. Of 6 processes that grew the metal, it grew it in 3, but all of those are just old cases with one more dose. In 6 that grew an oxide or a nitride, it grew no metal, but nothing else either. For 7 precursors, its temperatures of decomposition were a mean 219 K from the published ones (42% of the absolute temperature; +162 K with its sign), or 120 K (23%; +40 K) if their carbon can become graphite, against 85 K for guessing their median. Many of the published ones are only upper bounds, and one is disputed. On the old cases, which are no test of the changes, it grew the metal in 19 of the 24 that did (RPBE in 4, and rev-vdW-DF2 in 2 if every adsorbate crowds every other), and wrongly in 3 of the 11 that didn't. It was off by 78 K (16%; +58 K) in 18 lowest reported temperatures of growth, against 47 K for guessing, and by 267 K (50%; +255 K) in 8 of decomposition, or 126 K (24%; +37 K) with graphite, against 86 K. Temperatures outside 50 to 650 °C count as those ends, and without graphite 9 of the 15 precursors didn't decompose below 650 °C. Most of the processes that grew the metal burn the ligands of Ru, Rh or Ir, and none confirms the model's growth from a chloride, or of a silicide or an aluminide. The model also missed our pass mark on published processes for Co, Cu, Ni, Pt, W and four nitrides, with no silicide or aluminide among them. They were listed beforehand, but the model was then changed after runs on closely related cycles, and a few weren't calculated. In rev-vdW-DF2 it grew the metal in 13 of 15 that did (7 if every adsorbate crowds every other, and 4 in RPBE), though two of those were only a Cu precursor's own decomposition. The count stayed at 13 until more of nitrogen's steps were added, which made it 14, but that came after these results had been seen, so the gain is no test. It grew the metal in just 2 of 12 more that had been set aside as poorer tests. It grew a conducting nitride in 2 of 10 that did, and only from 450 °C. Of 28 that gave an oxide, another nitride or nothing, it wrongly grew the conductor in 11 (4 with that crowding), and nothing in 14. With O₂ or O₃ as the only co-reactant, all 12 processes of Co, Cu, Ni and W really gave oxides, but it gave the metal in 7. It was off by a mean 122 K (23% of the absolute temperature; +89 K with its sign) in 11 lowest reported temperatures of growth, most of all on the nitrides, against 79 K for guessing their median. In 11 temperatures of decomposition, many only bounds and none on Cu or Ni, it was off by 264 K (51%; +264 K), or 135 K (26%; +84 K) with graphite, against 66 K. Those figures count as 650 °C the 2 that didn't grow below that, and the 7 that didn't decompose (1 with graphite)."], "members": [{"member": "Sc(Me-amd)3", "note": "None up to 923 K in RPBE. Perhaps lower in rev-vdW-DF2, r²SCAN+rVV10 and optB88-vdW. With shared crowding, 473 K. The precursor's carbon has no sink in the model's main runs, so any that stays shuts the face, and limits the growth by assumption. A lack of deposition by the precursor alone, or a window's upper end, is therefore no sign that it's stable. In the other limit, if its carbon can also become graphite with no barrier, which may be too easy, the precursor alone first goes on depositing at 475 °C in rev-vdW-DF2. Only bare C atoms and chains become graphite, so any other fragments can jam the face, and delay that by over 100 K.", "rev-vdW-DF2": 323.0, "r²SCAN+rVV10": 323.0, "optB88-vdW": 323.0}, {"member": "Sc(Me-amd)Cp2", "note": "None up to 923 K in RPBE. With shared crowding, 548 K. As the precursor lands, a ligand already lets go of much of its hold on the metal, so its binding includes that, and its first barriers aren't those of the whole molecule. Whether a search finds such a form is partly chance, and can make similar precursors' binding differ by over 2 eV. The precursor's carbon has no sink in the model's main runs, so any that stays shuts the face, and limits the growth by assumption. A lack of deposition by the precursor alone, or a window's upper end, is therefore no sign that it's stable. In the other limit, if its carbon can also become graphite with no barrier, which may be too easy, the precursor alone first goes on depositing at 450 °C in rev-vdW-DF2. Only bare C atoms and chains become graphite, so any other fragments can jam the face, and delay that by over 100 K.", "rev-vdW-DF2": 523.0, "r²SCAN+rVV10": 548.0, "optB88-vdW": 523.0}, {"member": "Sc(MeCp)3", "note": "None up to 923 K in RPBE. Perhaps lower in rev-vdW-DF2, r²SCAN+rVV10 and optB88-vdW. With shared crowding, 373 K. Any metal from the precursor by itself grows at this compound face's rates, though it would soon cover the face, so such growth may be false. As the precursor lands, a ligand already lets go of much of its hold on the metal, so its binding includes that, and its first barriers aren't those of the whole molecule. Whether a search finds such a form is partly chance, and can make similar precursors' binding differ by over 2 eV. The precursor's carbon has no sink in the model's main runs, so any that stays shuts the face, and limits the growth by assumption. A lack of deposition by the precursor alone, or a window's upper end, is therefore no sign that it's stable. In the other limit, if its carbon can also become graphite with no barrier, which may be too easy, the precursor alone first goes on depositing at 325 °C in rev-vdW-DF2. Only bare C atoms and chains become graphite, so any other fragments can jam the face, and delay that by over 100 K.", "rev-vdW-DF2": 323.0, "r²SCAN+rVV10": 323.0, "optB88-vdW": 323.0}, {"member": "Sc(N(CH3)2)3", "note": "Perhaps lower in rev-vdW-DF2, r²SCAN+rVV10, optB88-vdW and RPBE. Any metal from the precursor by itself grows at this compound face's rates, though it would soon cover the face, so such growth may be false. The precursor's carbon has no sink in the model's main runs, so any that stays shuts the face, and limits the growth by assumption. A lack of deposition by the precursor alone, or a window's upper end, is therefore no sign that it's stable. In the other limit, if its carbon can also become graphite with no barrier, which may be too easy, the precursor alone first goes on depositing at 425 °C in rev-vdW-DF2. Only bare C atoms and chains become graphite, so any other fragments can jam the face, and delay that by over 100 K.", "rev-vdW-DF2": 323.0, "r²SCAN+rVV10": 323.0, "optB88-vdW": 323.0, "RPBE": 323.0}, {"member": "Sc(acac)3", "note": "Perhaps lower in rev-vdW-DF2, r²SCAN+rVV10, optB88-vdW and RPBE. As the precursor lands, a ligand already lets go of much of its hold on the metal, so its binding includes that, and its first barriers aren't those of the whole molecule. Whether a search finds such a form is partly chance, and can make similar precursors' binding differ by over 2 eV. The precursor's carbon has no sink in the model's main runs, so any that stays shuts the face, and limits the growth by assumption. A lack of deposition by the precursor alone, or a window's upper end, is therefore no sign that it's stable. In the other limit, if its carbon can also become graphite with no barrier, which may be too easy, the precursor alone still stops up to 650 °C in rev-vdW-DF2. Other residues, or fragments that don't reach bare C, can still shut the face, so that is no sign of stability either. Near or below the simulated amounts of O*, DFT's layers rebuild the face or react, so their saturation is unsure, and a real face may go on reacting.", "rev-vdW-DF2": 323.0, "r²SCAN+rVV10": 323.0, "optB88-vdW": 323.0, "RPBE": 323.0}, {"member": "ScCp2Cl", "note": "Perhaps lower in rev-vdW-DF2, r²SCAN+rVV10, optB88-vdW and RPBE. The precursor's carbon has no sink in the model's main runs, so any that stays shuts the face, and limits the growth by assumption. A lack of deposition by the precursor alone, or a window's upper end, is therefore no sign that it's stable. In the other limit, if its carbon can also become graphite with no barrier, which may be too easy, the precursor alone first goes on depositing at 400 °C in rev-vdW-DF2. Only bare C atoms and chains become graphite, so any other fragments can jam the face, and delay that by over 100 K.", "rev-vdW-DF2": 323.0, "r²SCAN+rVV10": 323.0, "optB88-vdW": 323.0, "RPBE": 323.0}, {"member": "ScCp3", "note": "Perhaps lower in rev-vdW-DF2, r²SCAN+rVV10, optB88-vdW and RPBE. As the precursor lands, a ligand already lets go of much of its hold on the metal, so its binding includes that, and its first barriers aren't those of the whole molecule. Whether a search finds such a form is partly chance, and can make similar precursors' binding differ by over 2 eV. The precursor's carbon has no sink in the model's main runs, so any that stays shuts the face, and limits the growth by assumption. A lack of deposition by the precursor alone, or a window's upper end, is therefore no sign that it's stable. In the other limit, if its carbon can also become graphite with no barrier, which may be too easy, the precursor alone first goes on depositing at 425 °C in rev-vdW-DF2. Only bare C atoms and chains become graphite, so any other fragments can jam the face, and delay that by over 100 K.", "rev-vdW-DF2": 323.0, "r²SCAN+rVV10": 323.0, "optB88-vdW": 323.0, "RPBE": 323.0}], "agreement": {"margin": 25.0, "all methods but RPBE": {"on_each_member's_sign": {"agree": 7, "disagree": 0}, "on_each_pair's_order": {"agree": 6, "disagree": 0, "too_close_to_tell": 15}}, "all methods": {"on_each_member's_sign": {"agree": 7, "disagree": 0}, "on_each_pair's_order": {"agree": 6, "disagree": 0, "too_close_to_tell": 15}}, "r²SCAN+rVV10 against rev-vdW-DF2": {"on_each_member's_sign": {"agree": 7, "disagree": 0}, "on_each_pair's_order": {"agree": 6, "disagree": 0, "too_close_to_tell": 15}, "mean_difference": 3.57, "mean_absolute_difference_as_percent_of_the_mean_size": 1.0, "mean_absolute_difference_in_changes_between_members_as_percent_of_their_mean_size": 12.5}, "optB88-vdW against rev-vdW-DF2": {"on_each_member's_sign": {"agree": 7, "disagree": 0}, "on_each_pair's_order": {"agree": 6, "disagree": 0, "too_close_to_tell": 15}, "mean_difference": 0.0, "mean_absolute_difference_as_percent_of_the_mean_size": 0.0, "mean_absolute_difference_in_changes_between_members_as_percent_of_their_mean_size": 0.0}, "RPBE against rev-vdW-DF2": {"on_each_member's_sign": {"agree": 4, "disagree": 0}, "on_each_pair's_order": {"agree": 0, "disagree": 0, "too_close_to_tell": 6}, "mean_difference": 0.0, "mean_absolute_difference_as_percent_of_the_mean_size": 0.0, "mean_absolute_difference_in_changes_between_members_as_percent_of_their_mean_size": null}}}, {"quantity": "the lowest temperature at which the precursor by itself goes on depositing if its carbon can also become graphite with no barrier, in K", "methods_and_checks": ["Our own mean-field simulations of thermal ALD on one face of the film, every 25 °C from 50 to 650 °C, with rate constants from plane-wave DFT: rev-vdW-DF2's structures and vibrations, and each functional's single points. Doses are 10 Pa of the precursor for 2 s and 100 Pa of each co-reactant for 10 s. optB88-vdW is close kin to rev-vdW-DF2, and RPBE has no dispersion, which can give a molecule a false barrier to landing. The model has only the film's own surface and buries free carbon only where a quantity says so, so it can miss the decomposition that ends a real window. It assumes that by-products never return, so that an uphill cycle can run, that a dose of Si or B limits itself, and that just one layer of a compound film can react in a cycle, and mixes freely. It also assumes that H and a co-reactant's own species don't crowd the precursor's, though in DFT's layers they do. Many windows rest on that, so a note gives rev-vdW-DF2's value with shared crowding where it differs. Each cycle has its own list of steps, whose choice can change a carbon-bearing precursor's growth hundreds of times, and decide whether there is any. A full layer can jam, since a step's products need their whole size in it, which can give a false lack of growth. Growth can be very sensitive to those sizes: making one residue 7% smaller cut one cycle's a hundredfold, and giving fragments that differ only in H their own sizes, in place of one, moved some onsets by over 200 K, in several functionals alike. Growth counts as the film's where it's near its composition, the precursor doesn't go on depositing with its residues, and no one foreign solid stays favoured, with over one atom a nm² of its foreign elements on the face, through all the doses (in unlimited growth, the precursor's) of the last cycle, or of most of the last ones where they swing. One usually is after some dose, so a real film may be impure. Growth doesn't count as self-limited where a longer dose of the precursor, or of a co-reactant with Al or Zn, was found to raise the deposit steeply, to several layers. All four functionals put every checked deposition from a halide, a carbonyl or RuO4 too far uphill, by about half of its enthalpy's mean size, so a lack of growth, or etching, may be false even where they agree. This model missed our pass mark against published processes (70% of each outcome right, and temperatures within 50 K, better than guessing their median and 75% in order). So did an earlier version, whose cases guided its changes. It ran at its own doses, on flat faces, and is fitted to no case, but wasn't built blind to any. Growth counted, self-limited or not, at any temperature that the paper tried, unless one foreign solid stayed favoured. The figures are rev-vdW-DF2's. Its new cases are too few for a pass. Of 6 processes that grew the metal, it grew it in 3, but all of those are just old cases with one more dose. In 6 that grew an oxide or a nitride, it grew no metal, but nothing else either. For 7 precursors, its temperatures of decomposition were a mean 219 K from the published ones (42% of the absolute temperature; +162 K with its sign), or 120 K (23%; +40 K) if their carbon can become graphite, against 85 K for guessing their median. Many of the published ones are only upper bounds, and one is disputed. On the old cases, which are no test of the changes, it grew the metal in 19 of the 24 that did (RPBE in 4, and rev-vdW-DF2 in 2 if every adsorbate crowds every other), and wrongly in 3 of the 11 that didn't. It was off by 78 K (16%; +58 K) in 18 lowest reported temperatures of growth, against 47 K for guessing, and by 267 K (50%; +255 K) in 8 of decomposition, or 126 K (24%; +37 K) with graphite, against 86 K. Temperatures outside 50 to 650 °C count as those ends, and without graphite 9 of the 15 precursors didn't decompose below 650 °C. Most of the processes that grew the metal burn the ligands of Ru, Rh or Ir, and none confirms the model's growth from a chloride, or of a silicide or an aluminide. The model also missed our pass mark on published processes for Co, Cu, Ni, Pt, W and four nitrides, with no silicide or aluminide among them. They were listed beforehand, but the model was then changed after runs on closely related cycles, and a few weren't calculated. In rev-vdW-DF2 it grew the metal in 13 of 15 that did (7 if every adsorbate crowds every other, and 4 in RPBE), though two of those were only a Cu precursor's own decomposition. The count stayed at 13 until more of nitrogen's steps were added, which made it 14, but that came after these results had been seen, so the gain is no test. It grew the metal in just 2 of 12 more that had been set aside as poorer tests. It grew a conducting nitride in 2 of 10 that did, and only from 450 °C. Of 28 that gave an oxide, another nitride or nothing, it wrongly grew the conductor in 11 (4 with that crowding), and nothing in 14. With O₂ or O₃ as the only co-reactant, all 12 processes of Co, Cu, Ni and W really gave oxides, but it gave the metal in 7. It was off by a mean 122 K (23% of the absolute temperature; +89 K with its sign) in 11 lowest reported temperatures of growth, most of all on the nitrides, against 79 K for guessing their median. In 11 temperatures of decomposition, many only bounds and none on Cu or Ni, it was off by 264 K (51%; +264 K), or 135 K (26%; +84 K) with graphite, against 66 K. Those figures count as 650 °C the 2 that didn't grow below that, and the 7 that didn't decompose (1 with graphite)."], "members": [{"member": "Sc(Me-amd)3", "note": "No temperature can be given in RPBE. With shared crowding, 773 K. The precursor's carbon has no sink in the model's main runs, so any that stays shuts the face, and limits the growth by assumption. A lack of deposition by the precursor alone, or a window's upper end, is therefore no sign that it's stable. In the other limit, if its carbon can also become graphite with no barrier, which may be too easy, the precursor alone first goes on depositing at 475 °C in rev-vdW-DF2. Only bare C atoms and chains become graphite, so any other fragments can jam the face, and delay that by over 100 K.", "rev-vdW-DF2": 748.0, "r²SCAN+rVV10": 823.0, "optB88-vdW": 773.0}, {"member": "Sc(Me-amd)Cp2", "note": "No temperature can be given in RPBE. As the precursor lands, a ligand already lets go of much of its hold on the metal, so its binding includes that, and its first barriers aren't those of the whole molecule. Whether a search finds such a form is partly chance, and can make similar precursors' binding differ by over 2 eV. The precursor's carbon has no sink in the model's main runs, so any that stays shuts the face, and limits the growth by assumption. A lack of deposition by the precursor alone, or a window's upper end, is therefore no sign that it's stable. In the other limit, if its carbon can also become graphite with no barrier, which may be too easy, the precursor alone first goes on depositing at 450 °C in rev-vdW-DF2. Only bare C atoms and chains become graphite, so any other fragments can jam the face, and delay that by over 100 K.", "rev-vdW-DF2": 723.0, "optB88-vdW": 773.0}, {"member": "Sc(MeCp)3", "note": "No temperature can be given in RPBE. With shared crowding, 623 K. Any metal from the precursor by itself grows at this compound face's rates, though it would soon cover the face, so such growth may be false. As the precursor lands, a ligand already lets go of much of its hold on the metal, so its binding includes that, and its first barriers aren't those of the whole molecule. Whether a search finds such a form is partly chance, and can make similar precursors' binding differ by over 2 eV. The precursor's carbon has no sink in the model's main runs, so any that stays shuts the face, and limits the growth by assumption. A lack of deposition by the precursor alone, or a window's upper end, is therefore no sign that it's stable. In the other limit, if its carbon can also become graphite with no barrier, which may be too easy, the precursor alone first goes on depositing at 325 °C in rev-vdW-DF2. Only bare C atoms and chains become graphite, so any other fragments can jam the face, and delay that by over 100 K.", "rev-vdW-DF2": 598.0, "r²SCAN+rVV10": 623.0, "optB88-vdW": 573.0}, {"member": "Sc(N(CH3)2)3", "note": "With shared crowding, 673 K. Any metal from the precursor by itself grows at this compound face's rates, though it would soon cover the face, so such growth may be false. The precursor's carbon has no sink in the model's main runs, so any that stays shuts the face, and limits the growth by assumption. A lack of deposition by the precursor alone, or a window's upper end, is therefore no sign that it's stable. In the other limit, if its carbon can also become graphite with no barrier, which may be too easy, the precursor alone first goes on depositing at 425 °C in rev-vdW-DF2. Only bare C atoms and chains become graphite, so any other fragments can jam the face, and delay that by over 100 K.", "rev-vdW-DF2": 698.0, "r²SCAN+rVV10": 748.0, "optB88-vdW": 673.0, "RPBE": 698.0}, {"member": "Sc(acac)3", "note": "No temperature can be given in rev-vdW-DF2, r²SCAN+rVV10 and optB88-vdW. As the precursor lands, a ligand already lets go of much of its hold on the metal, so its binding includes that, and its first barriers aren't those of the whole molecule. Whether a search finds such a form is partly chance, and can make similar precursors' binding differ by over 2 eV. The precursor's carbon has no sink in the model's main runs, so any that stays shuts the face, and limits the growth by assumption. A lack of deposition by the precursor alone, or a window's upper end, is therefore no sign that it's stable. In the other limit, if its carbon can also become graphite with no barrier, which may be too easy, the precursor alone still stops up to 650 °C in rev-vdW-DF2. Other residues, or fragments that don't reach bare C, can still shut the face, so that is no sign of stability either. Near or below the simulated amounts of O*, DFT's layers rebuild the face or react, so their saturation is unsure, and a real face may go on reacting.", "RPBE": 898.0}, {"member": "ScCp2Cl", "note": "With shared crowding, 748 K. The precursor's carbon has no sink in the model's main runs, so any that stays shuts the face, and limits the growth by assumption. A lack of deposition by the precursor alone, or a window's upper end, is therefore no sign that it's stable. In the other limit, if its carbon can also become graphite with no barrier, which may be too easy, the precursor alone first goes on depositing at 400 °C in rev-vdW-DF2. Only bare C atoms and chains become graphite, so any other fragments can jam the face, and delay that by over 100 K.", "rev-vdW-DF2": 673.0, "r²SCAN+rVV10": 748.0, "optB88-vdW": 698.0, "RPBE": 773.0}, {"member": "ScCp3", "note": "As the precursor lands, a ligand already lets go of much of its hold on the metal, so its binding includes that, and its first barriers aren't those of the whole molecule. Whether a search finds such a form is partly chance, and can make similar precursors' binding differ by over 2 eV. The precursor's carbon has no sink in the model's main runs, so any that stays shuts the face, and limits the growth by assumption. A lack of deposition by the precursor alone, or a window's upper end, is therefore no sign that it's stable. In the other limit, if its carbon can also become graphite with no barrier, which may be too easy, the precursor alone first goes on depositing at 425 °C in rev-vdW-DF2. Only bare C atoms and chains become graphite, so any other fragments can jam the face, and delay that by over 100 K.", "rev-vdW-DF2": 698.0, "r²SCAN+rVV10": 748.0, "optB88-vdW": 673.0, "RPBE": 698.0}]}, {"quantity": "the width of the film's window of self-limited growth up to 400 °C, in K (25 for each temperature in it)", "methods_and_checks": ["Our own mean-field simulations of thermal ALD on one face of the film, every 25 °C from 50 to 650 °C, with rate constants from plane-wave DFT: rev-vdW-DF2's structures and vibrations, and each functional's single points. Doses are 10 Pa of the precursor for 2 s and 100 Pa of each co-reactant for 10 s. optB88-vdW is close kin to rev-vdW-DF2, and RPBE has no dispersion, which can give a molecule a false barrier to landing. The model has only the film's own surface and buries free carbon only where a quantity says so, so it can miss the decomposition that ends a real window. It assumes that by-products never return, so that an uphill cycle can run, that a dose of Si or B limits itself, and that just one layer of a compound film can react in a cycle, and mixes freely. It also assumes that H and a co-reactant's own species don't crowd the precursor's, though in DFT's layers they do. Many windows rest on that, so a note gives rev-vdW-DF2's value with shared crowding where it differs. Each cycle has its own list of steps, whose choice can change a carbon-bearing precursor's growth hundreds of times, and decide whether there is any. A full layer can jam, since a step's products need their whole size in it, which can give a false lack of growth. Growth can be very sensitive to those sizes: making one residue 7% smaller cut one cycle's a hundredfold, and giving fragments that differ only in H their own sizes, in place of one, moved some onsets by over 200 K, in several functionals alike. Growth counts as the film's where it's near its composition, the precursor doesn't go on depositing with its residues, and no one foreign solid stays favoured, with over one atom a nm² of its foreign elements on the face, through all the doses (in unlimited growth, the precursor's) of the last cycle, or of most of the last ones where they swing. One usually is after some dose, so a real film may be impure. Growth doesn't count as self-limited where a longer dose of the precursor, or of a co-reactant with Al or Zn, was found to raise the deposit steeply, to several layers. All four functionals put every checked deposition from a halide, a carbonyl or RuO4 too far uphill, by about half of its enthalpy's mean size, so a lack of growth, or etching, may be false even where they agree. This model missed our pass mark against published processes (70% of each outcome right, and temperatures within 50 K, better than guessing their median and 75% in order). So did an earlier version, whose cases guided its changes. It ran at its own doses, on flat faces, and is fitted to no case, but wasn't built blind to any. Growth counted, self-limited or not, at any temperature that the paper tried, unless one foreign solid stayed favoured. The figures are rev-vdW-DF2's. Its new cases are too few for a pass. Of 6 processes that grew the metal, it grew it in 3, but all of those are just old cases with one more dose. In 6 that grew an oxide or a nitride, it grew no metal, but nothing else either. For 7 precursors, its temperatures of decomposition were a mean 219 K from the published ones (42% of the absolute temperature; +162 K with its sign), or 120 K (23%; +40 K) if their carbon can become graphite, against 85 K for guessing their median. Many of the published ones are only upper bounds, and one is disputed. On the old cases, which are no test of the changes, it grew the metal in 19 of the 24 that did (RPBE in 4, and rev-vdW-DF2 in 2 if every adsorbate crowds every other), and wrongly in 3 of the 11 that didn't. It was off by 78 K (16%; +58 K) in 18 lowest reported temperatures of growth, against 47 K for guessing, and by 267 K (50%; +255 K) in 8 of decomposition, or 126 K (24%; +37 K) with graphite, against 86 K. Temperatures outside 50 to 650 °C count as those ends, and without graphite 9 of the 15 precursors didn't decompose below 650 °C. Most of the processes that grew the metal burn the ligands of Ru, Rh or Ir, and none confirms the model's growth from a chloride, or of a silicide or an aluminide. The model also missed our pass mark on published processes for Co, Cu, Ni, Pt, W and four nitrides, with no silicide or aluminide among them. They were listed beforehand, but the model was then changed after runs on closely related cycles, and a few weren't calculated. In rev-vdW-DF2 it grew the metal in 13 of 15 that did (7 if every adsorbate crowds every other, and 4 in RPBE), though two of those were only a Cu precursor's own decomposition. The count stayed at 13 until more of nitrogen's steps were added, which made it 14, but that came after these results had been seen, so the gain is no test. It grew the metal in just 2 of 12 more that had been set aside as poorer tests. It grew a conducting nitride in 2 of 10 that did, and only from 450 °C. Of 28 that gave an oxide, another nitride or nothing, it wrongly grew the conductor in 11 (4 with that crowding), and nothing in 14. With O₂ or O₃ as the only co-reactant, all 12 processes of Co, Cu, Ni and W really gave oxides, but it gave the metal in 7. It was off by a mean 122 K (23% of the absolute temperature; +89 K with its sign) in 11 lowest reported temperatures of growth, most of all on the nitrides, against 79 K for guessing their median. In 11 temperatures of decomposition, many only bounds and none on Cu or Ni, it was off by 264 K (51%; +264 K), or 135 K (26%; +84 K) with graphite, against 66 K. Those figures count as 650 °C the 2 that didn't grow below that, and the 7 that didn't decompose (1 with graphite)."], "members": [{"member": "Sc(Me-amd)3", "note": "The precursor's carbon has no sink in the model's main runs, so any that stays shuts the face, and limits the growth by assumption. A lack of deposition by the precursor alone, or a window's upper end, is therefore no sign that it's stable. In the other limit, if its carbon can also become graphite with no barrier, which may be too easy, the precursor alone first goes on depositing at 475 °C in rev-vdW-DF2. Only bare C atoms and chains become graphite, so any other fragments can jam the face, and delay that by over 100 K. ", "rev-vdW-DF2": 0.0, "r²SCAN+rVV10": 0.0, "optB88-vdW": 0.0, "RPBE": 0.0}, {"member": "Sc(Me-amd)Cp2", "note": "As the precursor lands, a ligand already lets go of much of its hold on the metal, so its binding includes that, and its first barriers aren't those of the whole molecule. Whether a search finds such a form is partly chance, and can make similar precursors' binding differ by over 2 eV. The precursor's carbon has no sink in the model's main runs, so any that stays shuts the face, and limits the growth by assumption. A lack of deposition by the precursor alone, or a window's upper end, is therefore no sign that it's stable. In the other limit, if its carbon can also become graphite with no barrier, which may be too easy, the precursor alone first goes on depositing at 450 °C in rev-vdW-DF2. Only bare C atoms and chains become graphite, so any other fragments can jam the face, and delay that by over 100 K. ", "rev-vdW-DF2": 0.0, "r²SCAN+rVV10": 0.0, "optB88-vdW": 0.0, "RPBE": 0.0}, {"member": "Sc(MeCp)3", "note": "Any metal from the precursor by itself grows at this compound face's rates, though it would soon cover the face, so such growth may be false. As the precursor lands, a ligand already lets go of much of its hold on the metal, so its binding includes that, and its first barriers aren't those of the whole molecule. Whether a search finds such a form is partly chance, and can make similar precursors' binding differ by over 2 eV. The precursor's carbon has no sink in the model's main runs, so any that stays shuts the face, and limits the growth by assumption. A lack of deposition by the precursor alone, or a window's upper end, is therefore no sign that it's stable. In the other limit, if its carbon can also become graphite with no barrier, which may be too easy, the precursor alone first goes on depositing at 325 °C in rev-vdW-DF2. Only bare C atoms and chains become graphite, so any other fragments can jam the face, and delay that by over 100 K. ", "rev-vdW-DF2": 0.0, "r²SCAN+rVV10": 0.0, "optB88-vdW": 0.0, "RPBE": 0.0}, {"member": "Sc(N(CH3)2)3", "note": "Any metal from the precursor by itself grows at this compound face's rates, though it would soon cover the face, so such growth may be false. The precursor's carbon has no sink in the model's main runs, so any that stays shuts the face, and limits the growth by assumption. A lack of deposition by the precursor alone, or a window's upper end, is therefore no sign that it's stable. In the other limit, if its carbon can also become graphite with no barrier, which may be too easy, the precursor alone first goes on depositing at 425 °C in rev-vdW-DF2. Only bare C atoms and chains become graphite, so any other fragments can jam the face, and delay that by over 100 K. ", "rev-vdW-DF2": 0.0, "r²SCAN+rVV10": 0.0, "optB88-vdW": 0.0, "RPBE": 0.0}, {"member": "Sc(acac)3", "note": "As the precursor lands, a ligand already lets go of much of its hold on the metal, so its binding includes that, and its first barriers aren't those of the whole molecule. Whether a search finds such a form is partly chance, and can make similar precursors' binding differ by over 2 eV. The precursor's carbon has no sink in the model's main runs, so any that stays shuts the face, and limits the growth by assumption. A lack of deposition by the precursor alone, or a window's upper end, is therefore no sign that it's stable. In the other limit, if its carbon can also become graphite with no barrier, which may be too easy, the precursor alone still stops up to 650 °C in rev-vdW-DF2. Other residues, or fragments that don't reach bare C, can still shut the face, so that is no sign of stability either. Near or below the simulated amounts of O*, DFT's layers rebuild the face or react, so their saturation is unsure, and a real face may go on reacting.", "rev-vdW-DF2": 0.0, "r²SCAN+rVV10": 0.0, "optB88-vdW": 0.0, "RPBE": 0.0}, {"member": "ScBr3", "note": "In rev-vdW-DF2 ScBr3's dose is over 10,000 times its vapour pressure at 50 to 325 °C, so it would probably just condense there. The model doesn't let it, so any growth there may be false.", "rev-vdW-DF2": 0.0, "r²SCAN+rVV10": 0.0, "optB88-vdW": 0.0, "RPBE": 0.0}, {"member": "ScCl3", "note": "In rev-vdW-DF2 ScCl3's dose is over 10,000 times its vapour pressure at 50 to 350 °C, so it would probably just condense there. The model doesn't let it, so any growth there may be false.", "rev-vdW-DF2": 0.0, "r²SCAN+rVV10": 0.0, "optB88-vdW": 0.0, "RPBE": 0.0}, {"member": "ScCp2Cl", "note": "The precursor's carbon has no sink in the model's main runs, so any that stays shuts the face, and limits the growth by assumption. A lack of deposition by the precursor alone, or a window's upper end, is therefore no sign that it's stable. In the other limit, if its carbon can also become graphite with no barrier, which may be too easy, the precursor alone first goes on depositing at 400 °C in rev-vdW-DF2. Only bare C atoms and chains become graphite, so any other fragments can jam the face, and delay that by over 100 K. ", "rev-vdW-DF2": 0.0, "r²SCAN+rVV10": 0.0, "optB88-vdW": 0.0, "RPBE": 0.0}, {"member": "ScCp3", "note": "As the precursor lands, a ligand already lets go of much of its hold on the metal, so its binding includes that, and its first barriers aren't those of the whole molecule. Whether a search finds such a form is partly chance, and can make similar precursors' binding differ by over 2 eV. The precursor's carbon has no sink in the model's main runs, so any that stays shuts the face, and limits the growth by assumption. A lack of deposition by the precursor alone, or a window's upper end, is therefore no sign that it's stable. In the other limit, if its carbon can also become graphite with no barrier, which may be too easy, the precursor alone first goes on depositing at 425 °C in rev-vdW-DF2. Only bare C atoms and chains become graphite, so any other fragments can jam the face, and delay that by over 100 K. ", "rev-vdW-DF2": 0.0, "r²SCAN+rVV10": 0.0, "optB88-vdW": 0.0, "RPBE": 0.0}, {"member": "ScI3", "note": "In rev-vdW-DF2 ScI3's dose is over 10,000 times its vapour pressure at 50 to 325 °C, so it would probably just condense there. The model doesn't let it, so any growth there may be false.", "rev-vdW-DF2": 0.0, "r²SCAN+rVV10": 0.0, "optB88-vdW": 0.0, "RPBE": 0.0}], "agreement": {"margin": 25.0, "all methods but RPBE": {"on_each_member's_sign": {"agree": 0, "disagree": 0, "too_close_to_tell": 10}, "on_each_pair's_order": {"agree": 0, "disagree": 0, "too_close_to_tell": 45}}, "all methods": {"on_each_member's_sign": {"agree": 0, "disagree": 0, "too_close_to_tell": 10}, "on_each_pair's_order": {"agree": 0, "disagree": 0, "too_close_to_tell": 45}}, "r²SCAN+rVV10 against rev-vdW-DF2": {"on_each_member's_sign": {"agree": 0, "disagree": 0, "too_close_to_tell": 10}, "on_each_pair's_order": {"agree": 0, "disagree": 0, "too_close_to_tell": 45}, "mean_difference": 0.0, "mean_absolute_difference_as_percent_of_the_mean_size": null, "mean_absolute_difference_in_changes_between_members_as_percent_of_their_mean_size": null}, "optB88-vdW against rev-vdW-DF2": {"on_each_member's_sign": {"agree": 0, "disagree": 0, "too_close_to_tell": 10}, "on_each_pair's_order": {"agree": 0, "disagree": 0, "too_close_to_tell": 45}, "mean_difference": 0.0, "mean_absolute_difference_as_percent_of_the_mean_size": null, "mean_absolute_difference_in_changes_between_members_as_percent_of_their_mean_size": null}, "RPBE against rev-vdW-DF2": {"on_each_member's_sign": {"agree": 0, "disagree": 0, "too_close_to_tell": 10}, "on_each_pair's_order": {"agree": 0, "disagree": 0, "too_close_to_tell": 45}, "mean_difference": 0.0, "mean_absolute_difference_as_percent_of_the_mean_size": null, "mean_absolute_difference_in_changes_between_members_as_percent_of_their_mean_size": null}}}]}